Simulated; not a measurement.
{"property": "nucleation of a metal on a surface: a small cluster, flat against heaped", "metal": "Ti", "atoms": 4, "substrate": "bare ZrN(100)", "series": ["Ti clusters on bare ZrN(100), by the number of atoms", "Clusters of 4 atoms on bare ZrN(100), by the metal", "Clusters of 4 Ti atoms, by the substrate"], "slab": "The slab was cut from the bulk crystal, with 4 atomic layers. The lowest 2 are held at the bulk's places. Its cell has 104 atoms. ", "method": "Plane-wave PAW DFT, with a dipole correction, a 3×3 k-mesh and 0.15 eV of Gaussian smearing, from which the energies are extrapolated to none. r²SCAN+rVV10 (cutoff 510 eV) chose the structures. RPBE (510 eV) and PBEsol (510 eV) relaxed those again wherever they give a value, with no wider search. All are on r²SCAN+rVV10's lattice. In the DFT code each final energy had a search for lower electronic states with collinear spins, which doesn't try every magnetic order. There is no spin–orbit, zero-point or thermal term, and no vibrations were calculated. The free atom is in each method's lowest state, which needn't be the real atom's.", "search": "The learned potentials PET-MAD-S v1.6.0 and PET-OMat-S v1.0.0 (with D3) and a third one relaxed 466 random, grown and altered starts, and any that split or came within 4.3 Å of its periodic image was dropped. r²SCAN+rVV10 at 450 eV on a 2×2 k-mesh shifted off Γ began to relax 8 of their low structures, and went on with 2, of which 2 had the full settings. A potential also chose some of the relaxations' steps, but every structure here ends on DFT's own forces (at most 0.06 eV/Å, or 0.08 in the other relaxed methods).", "definitions": "A cluster is heaped if an atom sits on top of others, or stands over 1.2 Å above one and clearly further from the slab, so an upright one counts. Any other is called flat, and can be tilted, puckered or even three-dimensional. Either may be a saddle. One under which a bond of the slab has parted counts apart, as reacted. Reactions, alloying and defects weren't searched for. But for their difference, the energies are of the lower of flat and heaped, and a positive binding is a gain.", "known_errors": "This method missed our own marks against measurements. In r²SCAN+rVV10, dimers' binding on metals had a median error of 47% (0.09 eV; always guessing the measured median gives 34%), too strong in 6 of 14, with the right sign in 10 of 11 changes over 0.1 eV. Lone atoms' binding, nearly all on metals, had a median error of 26% (0.53 eV; always guessing the measured median gives 15%), too strong in 21 of 26, with the right sign in 48 of 62 changes over 0.1 eV. Whether the flat cluster of six is the lower gave the observed wetting in 50 of 59 pairs, and wrongly said 'wets' in 9 and 'does not wet' in 0, while guessing that metals alone are wetted gets 50. No nitride, silica or passivated face was among these. A search of twice the effort from another seed, on 25 random pairs of this sort, ended over 0.1 eV lower for 8 of 129 structures and as much higher for 1 (by at most 1.2 eV, or 11% of that one's binding against free atoms). It found 6 forms that the first hadn't, and missed 3. With a denser mesh (and a metal one layer thicker) or a wider sheet, the binding per atom of 12 clusters of four against free atoms moved by at most 0.09 eV (2%). Heaped less flat moved by at most 0.11 eV (10% of its mean size), but for one case whose new search missed the lowest heap, by 2.0 eV.", "doubts": ["Some of these results are doubtful; see the notes after them."], "energies_eV": {"heaped less flat, for the whole cluster (positive if flat is lower)": {"r²SCAN+rVV10": 2.58, "RPBE": 2.01, "PBEsol": 2.88}, "binding per atom, against lone adatoms": {"r²SCAN+rVV10": 0.98, "RPBE": 0.98, "PBEsol": 1.15}, "binding of the last atom, against a lone adatom": {"r²SCAN+rVV10": 1.91, "RPBE": 1.82, "PBEsol": 2.29}, "energy per atom over the bulk metal": {"r²SCAN+rVV10": 0.74, "RPBE": 0.97, "PBEsol": 0.81}, "binding per atom, against free atoms": {"r²SCAN+rVV10": 4.14, "RPBE": 3.85, "PBEsol": 5.01}, "binding against two clusters, of 2 and 2 atoms": {"r²SCAN+rVV10": 1.9, "RPBE": 1.66, "PBEsol": 2.1}}, "agreement_on_the_sign": {"heaped less flat, for the whole cluster (positive if flat is lower)": "all 3 methods agree", "binding per atom, against lone adatoms": "all 3 methods agree"}, "changes_of_form": ["The methods' values for the flat cluster are of unlike magnetic states, whose atoms' moments sum to 5.4 μB in r²SCAN+rVV10, 4.0 μB in RPBE and 0.0 μB in PBEsol.", "The methods' values for the heaped cluster are of unlike magnetic states, whose atoms' moments sum to 4.6 μB in r²SCAN+rVV10, 4.2 μB in RPBE and 0.0 μB in PBEsol."], "structures_in_r²SCAN+rVV10": {"surface_cell_ang": [[11.67, 0.0], [0.0, 11.67]], "flat": {"shape": "planar", "raised_atoms": 0, "distances_between_neighbours_ang": [2.85, 2.85, 2.85, 2.85], "each_atom's_nearest_in_the_slab_ang": ["N 1.98", "N 1.98", "N 1.98", "N 1.98"], "heights_over_the_clean_slab's_highest_atom_but_H_ang": [1.89, 1.89, 1.89, 1.89], "largest_move_of_a_slab_atom_but_H_ang": 0.14, "bader_charge_e": 1.14, "atoms'_Hirshfeld_moments_muB": [1.3, 1.3, 1.3, 1.3], "moment_of_the_cell_muB": 6.3, "work_function_eV": 3.08, "binding_within_the_cluster_lifted_off_and_frozen_eV": 4.83, "binding_of_that_frozen_cluster_to_the_slab_eV": 11.73, "distance_to_its_periodic_image_ang": 7.8, "atoms_from_its_middle_ang": ["Ti -1.98 -0.40 0.00", "Ti -0.40 1.98 0.00", "Ti 1.98 0.40 0.00", "Ti 0.40 -1.98 0.00"], "nearest_slab_atoms_ang": ["N 0.45 -2.27 -1.96", "N 2.27 0.45 -1.96", "N -2.27 -0.45 -1.96", "N -0.45 2.27 -1.96", "Zr 0.00 0.00 -2.02", "Zr 1.84 2.77 -1.93", "Zr -1.84 -2.77 -1.93", "Zr 2.77 -1.84 -1.93", "Zr -2.77 1.84 -1.93", "Zr 0.92 -4.52 -1.94", "Zr -4.52 -0.92 -1.94", "Zr 4.52 0.92 -1.94", "Zr -0.92 4.52 -1.94"]}, "heaped": {"shape": "three-dimensional", "raised_atoms": 2, "distances_between_neighbours_ang": [2.48, 2.49, 2.52, 2.54, 3.03, 3.16], "each_atom's_nearest_in_the_slab_ang": ["Zr 3.14", "N 1.99", "N 1.98", "Zr 3.14"], "heights_over_the_clean_slab's_highest_atom_but_H_ang": [3.16, 1.95, 1.93, 3.16], "largest_move_of_a_slab_atom_but_H_ang": 0.21, "bader_charge_e": 0.17, "atoms'_Hirshfeld_moments_muB": [1.8, 1.3, -0.2, 1.8], "moment_of_the_cell_muB": 4.8, "work_function_eV": 3.1, "binding_within_the_cluster_lifted_off_and_frozen_eV": 6.35, "binding_of_that_frozen_cluster_to_the_slab_eV": 7.64, "distance_to_its_periodic_image_ang": 9.2, "atoms_from_its_middle_ang": ["Ti 1.30 -0.91 0.61", "Ti -0.84 -1.24 -0.60", "Ti 0.85 1.27 -0.62", "Ti -1.31 0.88 0.61"], "nearest_slab_atoms_ang": ["N 0.87 1.31 -2.60", "N -0.91 -1.36 -2.59", "Zr 1.42 -1.00 -2.53", "Zr -1.46 0.94 -2.53", "Zr 3.18 1.77 -2.61", "Zr 0.40 3.62 -2.60", "Zr -3.21 -1.83 -2.61", "Zr -0.46 -3.67 -2.60"]}}, "lone_adatom": {"binding_against_the_free_atom_eV": {"r²SCAN+rVV10": 3.16, "RPBE": 2.87, "PBEsol": 3.85}, "in_r²SCAN+rVV10": {"each_atom's_nearest_in_the_slab_ang": ["N 1.94"], "heights_over_the_clean_slab's_highest_atom_but_H_ang": [1.88], "largest_move_of_a_slab_atom_but_H_ang": 0.1, "bader_charge_e": 0.14, "atoms'_Hirshfeld_moments_muB": [1.5], "moment_of_the_cell_muB": 2.1, "work_function_eV": 2.57}}, "free_atom's_unpaired_electrons": {"r²SCAN+rVV10": 4.0, "RPBE": 3.7, "PBEsol": 4.0}, "bulk_metal_cohesive_energy_eV": {"r²SCAN+rVV10": 4.88, "RPBE": 4.81, "PBEsol": 5.82}, "clean_slab_in_r²SCAN+rVV10": {"work_function_eV": 2.29}, "other_runs": "Those of the lone adatom, the clean slab and the other references are in this pair's record of two atoms, and each smaller cluster's in its own.", "notes_on_the_results": {"doubts": ["The program questioned the state or energy of the heaped cluster in RPBE (density_in_vacuum)."]}, "run_times": ["relaxations with a learned potential, and not DFT, 4 runs (108 atoms): 1 to 7 s each on one shared H100.", "search for a cluster's structures on the learned potential PET-MAD-S v1.6.0 (108 atoms): 656 s on 8 vCPUs (Intel Xeon).", "search for a cluster's structures on the learned potential PET-OMat-S v1.0.0 (108 atoms): 404 s on 8 vCPUs (AMD EPYC).", "r²SCAN+rVV10 points of a first look at a cluster, in the DFT code, 4 runs (108 atoms): 258 to 568 s each on 16 vCPUs (AMD EPYC, Intel Xeon).", "r²SCAN+rVV10 points of a first look at a cluster (first steps chosen on PET-OMat-S v1.0.0, corrected to them), in the DFT code, 2 runs (108 atoms): 301 to 391 s each on 16 vCPUs (AMD EPYC).", "r²SCAN+rVV10 points of a first look at a cluster (first steps chosen on PET-MAD-S v1.6.0, corrected to them), in the DFT code, 2 runs (108 atoms): 275 to 372 s each on 16 vCPUs (AMD EPYC).", "r²SCAN+rVV10 points that relax a cluster (first steps chosen on PET-MAD-S v1.6.0, corrected to them), in the DFT code (108 atoms): 204 s on 16 vCPUs (Intel Xeon).", "r²SCAN+rVV10 points that relax a cluster, in the DFT code (108 atoms): 6,093 s on 16 vCPUs (Intel Xeon).", "r²SCAN+rVV10 points that relax a cluster, with the search for lower states (first steps chosen on PET-MAD-S v1.6.0, corrected to them), in the DFT code (108 atoms): 1,479 s on 32 vCPUs (AMD EPYC).", "r²SCAN+rVV10 points that relax a cluster, with the search for lower states, in the DFT code (108 atoms): 2,989 s on 32 vCPUs (AMD EPYC).", "RPBE points that relax a cluster, with the search for lower states (first steps chosen on PET-MAD-S v1.6.0, corrected to them), in the DFT code (108 atoms): 1,247 s on 32 vCPUs (Intel Xeon).", "PBEsol points that relax a cluster, with the search for lower states (first steps chosen on PET-MAD-S v1.6.0, corrected to them), in the DFT code (108 atoms): 1,205 s on 32 vCPUs (AMD EPYC).", "r²SCAN+rVV10 single points of a cluster lifted off its slab, with the search for lower states, in the DFT code, 2 runs (4 atoms): 627 to 752 s each on 8 vCPUs (Intel Xeon).", "RPBE points that relax a cluster, with the search for lower states, in the DFT code (108 atoms): 749 s on 32 vCPUs (AMD EPYC).", "PBEsol points that relax a cluster, with the search for lower states, in the DFT code (108 atoms): 1,378 s on 32 vCPUs (AMD EPYC)."]}